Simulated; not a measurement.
{"what": "One Ar atom of 50 eV hits bare Si(100), with buckled dimers (p(2×2)), after adding 13.5 F per nm², at 55° from the normal, as an ion from a plasma would", "aimed_at": "point 2 of an evenly scattered sequence, travelling at 36° from the x axis", "series": "Other records change one of the energy, the projectile, the angle, the aim and the surface.", "method": "Born–Oppenheimer dynamics on r²SCAN forces from plane-wave PAW DFT in VASP, at a cutoff of 400 eV, with the PAW files Si_GW, H_GW, F_GW_new and Ar_GW, the Γ point, Gaussian smearing of 0.08 eV and no dipole correction. Our script moved the atoms by velocity Verlet, with a varying time step. The slab was relaxed in r²SCAN, to forces of 0.04 eV/Å, and starts at rest, with no thermal or zero-point motion. The Ar arrives as a neutral atom with 50 eV far from the surface, and stands for an ion that has been neutralised on its way in. The atoms at the slab's back are on weak springs, with friction and a mass of at least 16 daltons, so that they take up the shock as a deep solid would. Atoms over 6.1 Å to the side of the first contact have a weaker friction, which takes up what would have spread sideways, unless the projectile has touched them or they're off their sites. Spin-polarised states are tried as atoms come loose. They're also tried every 70 steps while a bond is broken. From 201 fs on, up to 32 more trials come every four steps while a recoil of B, C, N, O, S, Se, Mo or W that has been torn from its bonds has no moment, or has come back with a high spin (when a lower one is tried), and up to 20 of them every ten steps while a bond is broken and there's no spin. A torn recoil counts as loose. If a trial's state is lower, and the atom or group that gains the moment is loose, that gets the difference back as motion, having been pulled back by too high a state. Otherwise the difference is lost. Whatever comes clear of the slab is taken out of the cell, and its energy is corrected for the rest of its way by calculating it and the slab apart. The run ends 60 fs after the last atom had 1 eV or was on its way out, or at a limit of time or steps. It goes on for up to 510 fs after the hardest collision while a halogen, or a projectile heavier than He, is driven in and most of the energy is potential, since it may then rebound. If a bond has changed, an atom other than H is over 2 Å from its place, or the slab has gained or lost an atom, it's then relaxed with its back held, which is a sudden quench. In the energy's account and the table of steps, what can't get away counts as it was when taken out.", "surface": "The slab was cut from the bulk crystal, with 7 atomic layers and an H-capped back. The lowest 2 layers and their H are held. The p(2×2) buckling stands in for the real face's closely related c(4×2). The modified layer is the lowest of 15,369 structures that a search on learned potentials tried, of which r²SCAN+rVV10 in our DFT code relaxed and ranked the best. It needn't be the form that a plasma leaves. For this impact it was repeated sideways, to 2 times the area. The cell is Si₁₁₂F₃₂H₃₂, over 236 Å², and 10.9 Å thick. Here only 64 atoms count as its back, and the rest are free. Before the impact, as judged by distance, 32 of the cell's 32 F atoms are already bonded to the host (as 4 SiF, 8 SiF₂ and 4 SiF₃).", "known_errors": "This is one trajectory, and no yield or mean. The first collision changes smoothly with the aim and the energy, but what leaves and what damage stays can change wholly with a shift of a few tenths of an Å, as a real surface's vibrations would bring. The surface is undamaged, where one under a plasma is soon disordered. The electrons stay in their ground state, so an ion's neutralisation energy and any heating of the electrons are left out. Along the part of its path that lies no more than 1 Å outside the slab, Lindhard and Scharff's formula puts the projectile's loss to them at 2.5 eV (5% of its energy), which is only a rough guide for so slow an atom. The usual cells' sizes and frictions were tested with the learned potential NEP89 and a ZBL repulsion, on 780 impacts of Ar at 25 to 75 eV on 13 surfaces, against cells of about 800 to 1,500 atoms, which for the amorphous ones were wider but no deeper. The projectile's fate was the same in 97%, and the energy that it kept differed by a mean 0.4% of the impact's. Where either cell lost an atom off its top, both lost as many in about 70%. The counts of broken bonds differed by 28% of their mean. This sort of impact hasn't been checked against measurements.", "doubts": ["Some of these results are doubtful; see the notes after them."], "depths": "Depths count down from the host's top, which is the highest atom of its own elements in the slab at rest, outside any loose molecule, and are negative above that. Bonds are judged by distance.", "first_atoms_near_the_line_of_flight_in_r²SCAN": [{"atom": "F", "depth_Å": -0.53, "off_the_line_by_Å": 1.29, "bonded_to": "1 Si", "its_shortest_bond_Å": 1.59, "Bader_charge_e": -0.83}, {"atom": "F", "depth_Å": 0.81, "off_the_line_by_Å": 1.85, "bonded_to": "1 Si", "its_shortest_bond_Å": 1.62, "Bader_charge_e": -0.86}, {"atom": "Si", "depth_Å": 0.96, "off_the_line_by_Å": 1.76, "bonded_to": "2 Si and 2 F", "its_shortest_bond_Å": 1.59, "Bader_charge_e": 1.54}, {"atom": "Si", "depth_Å": 2.16, "off_the_line_by_Å": 1.63, "bonded_to": "4 Si", "its_shortest_bond_Å": 2.33}], "outcome_in_r²SCAN": "The Ar is reflected, and keeps 2.75 eV (5.5% of its energy). Knocked clear, but skimming along the surface, with its fate open: F. Once relaxed, atoms of the slab that have moved by over 1 Å: 3 Si and 4 F (the deepest began 2.1 Å beneath the host's top), of which 2 took a like atom's place (1 with no change of bonds, as when a group turns). The furthest move is 4.06 Å. Bonds between its remaining atoms that are broken: 6 Si–Si and 1 Si–F. New ones: 10 Si–Si and 1 Si–F (1.59 to 2.46 Å).", "the_trajectory_in_r²SCAN": {"fs": 564, "steps": 243, "the_projectile's_greatest_depth_Å": -0.09, "its_closest_approaches_Å": {"F": 1.63, "Si": 1.54}, "falls_to_a_lower_electronic_state": ["0.28 eV at 80 fs"], "what_came_clear": [{"what": "Ar", "through": "the top", "clear_after_fs": 176, "kinetic_energy_far_away_eV": 2.75, "degrees_from_the_normal": 16, "turned_by_degrees": 117, "cost_of_the_rest_of_its_way_when_taken_out_eV": 0.0}, {"what": "F", "through": "the top", "clear_after_fs": 176, "from_depths_Å": [-0.7], "lacks_along_the_normal_to_get_away_eV": 0.17, "kinetic_energy_sideways_eV": 0.73, "cost_of_the_rest_of_its_way_when_taken_out_eV": 0.55}], "greatest_kinetic_energy_of_one_of_the_slab's_atoms_eV": {"Si": {"in_the_trajectory": 10.98, "from_a_head-on_collision_of_two_free_atoms": 48.48}, "F": {"in_the_trajectory": 10.19, "from_a_head-on_collision_of_two_free_atoms": 43.68}}, "where_the_energy_is_at_the_end_eV": {"the_motion_of_all_that_left": 3.86, "the_motion_of_all_that_stayed": 7.77, "potential_energy": 16.34, "taken_up_by_friction": 21.88, "lost_in_changes_of_electronic_state": 0.35, "lost_by_the_total's_error": -0.2}, "some_steps": {"columns": ["fs", "the projectile's depth, Å", "its kinetic energy, eV", "its nearest atom, Å", "the slab's kinetic energy, eV", "the potential energy, eV"], "rows": [[0.8, -3.32, 50.02, "F 3.24", 0.0, -0.02], [5.0, -2.94, 49.99, "F 2.81", 0.0, 0.02], [9.2, -2.57, 49.81, "F 2.48", 0.0, 0.2], [13.4, -2.2, 49.47, "F 2.31", 0.02, 0.53], [17.6, -1.83, 48.61, "F 2.20", 0.05, 1.34], [21.9, -1.48, 44.35, "F 1.76", 0.48, 5.16], [26.5, -1.15, 36.66, "F 1.65", 4.67, 8.68], [31.5, -0.88, 34.08, "F 2.05", 10.45, 5.47], [47.7, -0.22, 21.39, "Si 1.75", 12.08, 16.5], [51.9, -0.12, 10.32, "Si 1.54", 17.38, 22.41], [74.8, -0.43, 3.09, "Si 2.47", 26.73, 18.84], [109.4, -1.45, 2.63, "F 2.42", 16.34, 28.18], [164.8, -3.34, 2.74, "F 2.67", 12.8, 29.06], [206.3, null, null, null, 13.47, 24.46], [536.8, null, null, null, 7.91, 16.93]]}}, "the_hardest_collision": {"about": "The step with the greatest force on the projectile, before anything had left. Its potential energy counts from the slab at rest and the projectile far away, and is a single point in each method on r²SCAN's structures. ", "fs": 51.9, "depth_Å": -0.12, "nearest_atom": "Si", "distance_Å": 1.54, "r²SCAN_force_eV_per_Å": 41.3, "the_projectile's_kinetic_energy_eV": 10.32, "potential_energy_eV": {"r²SCAN": 22.41, "r²SCAN+rVV10": 22.19, "PBEsol": 20.92, "RPBE": 22.72}, "the_methods'_spread": "1.80 eV, which is 4% of the impact's energy", "potential_energy_in_tests_eV": {"r²SCAN with a cutoff of 600 eV": 22.38}}, "afterwards": {"about": "The slab was relaxed in r²SCAN to forces of 0.07 eV/Å, which can leave a few tenths of an eV of strain. The lasting energy is that of this slab, and of each atom or group that was taken out, relaxed and at rest, over the untouched slab's and the free projectile's. The other methods' are single points on r²SCAN's structures. One k-point couples the damage to its periodic images, so each method's value includes +0.42 eV, by which a shifted 2×2 mesh changes r²SCAN's on the same structures. Each atom's places are those of its periodic image that began nearest the first contact, which needn't be the one that was pushed.", "lasting_energy_eV (negative is downhill)": {"r²SCAN+rVV10": 10.74, "PBEsol": 10.09, "RPBE": 9.52}, "methods_on_its_sign": "they agree", "starting_places_with_no_like_atom_within_1_Å": "2 Si and 4 F", "net_moment_before_and_after_μB": [0.0, 1.0], "the_furthest_moves_of_over_1_Å": ["Si from 6.82 4.88 -2.12 to 9.27 7.20 -4.38", "Si from 2.99 5.06 -0.19 to 1.50 7.65 0.71", "F from 2.35 4.18 0.98 to 0.63 6.40 1.17", "F from 5.32 7.08 0.78 to 3.97 5.43 0.38", "Si from 5.08 3.93 -0.78 to 6.59 4.46 -2.18", "F from 0.55 8.22 0.39 to 1.69 8.59 1.98", "F from 3.17 8.41 0.59 to 4.67 7.77 0.98"]}, "starting_structure": {"about": "36 atoms at and beneath the first contact, relaxed in r²SCAN. All places are in Cartesian Å, with x and y from the aim, and z from the host's top. The line of flight crosses x = y = 0 at z = 2.95.", "cell": [[10.872, 10.872, 0.0], [-10.872, 10.872, 0.0], [0.0, 0.0, 24.9]], "r²SCAN_gap_on_these_k-points_eV": 1.62, "atoms": ["F 2.35 4.18 0.98", "F -0.57 1.90 0.95", "F 5.59 3.58 0.70", "F 3.17 -2.46 0.59", "F 3.06 0.68 0.53", "F 0.55 -2.65 0.39", "F 6.18 1.03 0.37", "F -2.65 3.16 0.35", "Si 3.93 -3.72 0.00", "Si 2.99 5.06 -0.19", "F -0.99 -0.72 -0.22", "Si -1.25 2.70 -0.23", "Si 6.56 -0.39 -0.23", "F -0.43 4.04 -0.53", "F 5.16 -1.08 -0.55", "Si 5.08 3.93 -0.78", "F 1.52 2.21 -0.81", "Si -0.01 -1.82 -0.85", "Si 2.65 1.06 -0.96", "Si 1.53 -0.61 -2.14", "Si 4.31 2.19 -2.16", "Si -1.17 -3.28 -2.23", "Si -1.65 1.69 -2.29", "Si -3.34 -0.04 -2.31", "Si 2.16 5.37 -2.35", "Si 3.85 -3.75 -2.37", "Si -2.62 3.51 -3.47", "Si 0.16 0.77 -3.51", "Si 2.89 -1.95 -3.52", "Si 5.70 0.86 -3.51", "Si -2.47 -1.85 -3.56", "Si 2.99 3.55 -3.59", "Si 4.30 -0.55 -4.81", "Si 1.52 2.20 -4.83", "Si -1.12 -0.55 -4.96", "Si 2.91 0.82 -6.18"]}, "notes_on_the_results": {"doubts": ["The F that was too slow to get away along the normal was taken out all the same, so the slab afterwards lacks it."]}, "run_times": ["r²SCAN relaxation in VASP (176 atoms): 3,871 s on 32 vCPUs (AMD EPYC).", "single points of a free atom or molecule in VASP, in several spin states (r²SCAN), 3 runs (1 to 2 atoms): 32 to 165 s each on 16 vCPUs (AMD EPYC, Intel Xeon).", "a leg of a r²SCAN trajectory in VASP, 10 runs (177 atoms): 7,059 to 11,511 s each on 32 vCPUs (AMD EPYC, Intel Xeon).", "single points in VASP (r²SCAN, r²SCAN+rVV10, PBEsol, RPBE), 3 runs (175 to 177 atoms): 468 to 893 s each on 32 vCPUs (AMD EPYC, Intel Xeon).", "single points of a free atom or molecule in VASP, in several spin states (r²SCAN, r²SCAN+rVV10, PBEsol, RPBE), 2 runs (1 atoms): 54 to 267 s each on 16 vCPUs (AMD EPYC).", "r²SCAN relaxation in VASP, after an impact (175 atoms): 9,181 s on 32 vCPUs (AMD EPYC).", "single point in VASP (r²SCAN), 4 runs (175 to 177 atoms): 509 to 2,072 s each on 32 vCPUs (AMD EPYC, Intel Xeon).", "r²SCAN single point in VASP, with Bader's charges by critic2 (176 atoms): 1,008 s on 32 vCPUs (AMD EPYC)."]}